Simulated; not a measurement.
{"solid": "Ta2H", "about": "A crystal that was tested as a rival to conductors in their atomic layer deposition. It may be unstable, or no solid at these temperatures. It was relaxed from a database's structure, with no shaking. No other forms were searched, so this needn't be the lowest or the usual one.", "method": "Plane-wave PAW DFT, with no Hubbard U or spin–orbit coupling. rev-vdW-DF2 made the structures, and the other functionals are single points on those. Each energy had a search for lower electronic states, and is extrapolated to no smearing. optB88-vdW is close kin to rev-vdW-DF2, so their agreement shows little, and RPBE has no dispersion, which leaves layered and molecular crystals strained or unbound. Every functional's thermal terms come from rev-vdW-DF2's harmonic phonons (by phonopy), at a fixed volume, with no electronic, magnetic or configurational entropy. Melting, sublimation and other changes of phase are ignored.", "lab_check": "This sort of solid hasn't been checked against measurements here.", "formation_in_eV_an_atom": {"from": "solid Ta and H₂ as an ideal gas at 1 bar", "static_energy": {"rev-vdW-DF2": -0.151, "r²SCAN+rVV10": -0.198, "optB88-vdW": -0.143, "RPBE": -0.114}, "agreement_on_that": "The methods agree on the sign, and range over 0.08 eV an atom, or 55% of their mean.", "enthalpy_at_298_K": {"rev-vdW-DF2": -0.13, "r²SCAN+rVV10": -0.178, "optB88-vdW": -0.123, "RPBE": -0.093}, "free_energy_at_200_°C": {"rev-vdW-DF2": -0.01, "r²SCAN+rVV10": -0.057, "optB88-vdW": -0.002, "RPBE": 0.027}, "free_energy_at_300_°C": {"rev-vdW-DF2": 0.017, "r²SCAN+rVV10": -0.031, "optB88-vdW": 0.025, "RPBE": 0.054}, "free_energy_at_400_°C": {"rev-vdW-DF2": 0.044, "r²SCAN+rVV10": -0.004, "optB88-vdW": 0.052, "RPBE": 0.081}}, "in_rev-vdW-DF2": {"space_group": "C222 (21)", "volume_in_Å³_an_atom": 12.9, "shortest_distances_in_Å": {"H–H": 2.924, "H–Ta": 1.934, "Ta–Ta": 2.819}, "structure": {"cell": {"a_Å": 2.924, "b_Å": 2.924, "c_Å": 4.776, "alpha": 90.0, "beta": 90.0, "gamma": 108.636}, "fractional_positions": "Ta 0.0000 0.5000 0.2651; Ta 0.5000 0.0000 0.7349; H 0.0000 0.0000 0.0000"}, "phonons": {"atoms_in_the_supercell": 36, "highest_in_cm⁻¹_with_no_LO–TO_splitting": 1426, "zero_point_energy_in_eV_an_atom": 0.095, "entropy_at_298_K_in_J/K_a_mole_of_formula_units": 75.9}}, "run_times": ["rev-vdW-DF2 relaxation of a crystal (3 atoms): 10 s on 16 vCPUs (AMD EPYC).", "rev-vdW-DF2 single point, with a search for lower electronic states (3 atoms): 13 s on 16 vCPUs (AMD EPYC).", "r²SCAN+rVV10 single point, with a search for lower electronic states (3 atoms): 18 s on 16 vCPUs (AMD EPYC).", "optB88-vdW single point, with a search for lower electronic states (3 atoms): 15 s on 16 vCPUs (AMD EPYC).", "RPBE single point, with a search for lower electronic states (3 atoms): 22 s on 16 vCPUs (AMD EPYC).", "rev-vdW-DF2 forces for phonopy's finite displacements, in the DFT code (36 atoms): 177 s on 16 vCPUs (AMD EPYC)."]}